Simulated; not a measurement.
{"series": "Adsorption of water and the alcohols, ROH, on amorphous HfO₂ with 6.7 F per nm²", "what_changes": "the group R", "about": "These values are gathered from the members' own records, and the series may have further members that aren't given here. A pair of members is compared in the methods that have both. The methods disagree on it if two put it in opposite orders, each by more than any stated margin, and it's otherwise too close to tell if one is within that margin. Signs are counted likewise. A percentage is null where the mean size is within the margin. Agreement between methods doesn't show that they're right.", "quantities": [{"quantity": "adsorption energy, in eV", "methods_and_checks": ["Plane-wave PAW DFT, with one adsorbate in a periodic slab's cell. A learned potential proposed the poses, r²SCAN+rVV10 relaxed the best, and the other functionals took its lowest structure, which they relaxed again on metals and left as it was elsewhere, so another form may be lower in them. Each value is for the lowest structure found in which the adsorbate stays whole, counted from the clean slab and the free adsorbate, and is negative for binding. A member that reacted in every start, or in effect in its lowest structure, is missing. Reactions weren't searched for and no barrier was calculated, so a member with no remark on a lower product may be only metastable too. Members can also differ in their cell, as each one's coverage shows, and unlike surfaces in their slab's thickness and in how fully they're ended."], "members": [{"member": "H2O", "note": "0.8 per nm²; O bonded to the surface's Hf at 2.25 Å, hydrogen-bonded, with 1 Hf–F bond of the slab opened, reaching below the outermost atoms; counted from a metastable form of the clean slab; its class is unchecked against measurements", "r²SCAN+rVV10": -1.36, "rev-vdW-DF2": -1.19, "RPBE-D3": -1.08, "HSE06-D3": -1.32, "ωB97M-V": -1.29}, {"member": "MeOH", "note": "0.8 per nm²; O bonded to the surface's Hf at 2.21 Å, hydrogen-bonded, with 1 Hf–F bond of the slab opened, reaching below the outermost atoms; counted from a metastable form of the clean slab; its class is unchecked against measurements", "r²SCAN+rVV10": -1.52, "rev-vdW-DF2": -1.33, "RPBE-D3": -1.21, "HSE06-D3": -1.46, "ωB97M-V": -1.46}, {"member": "EtOH", "note": "0.8 per nm²; O bonded to the surface's Hf at 2.20 Å, hydrogen-bonded, with 1 Hf–F bond of the slab opened, reaching below the outermost atoms; counted from a metastable form of the clean slab; its class is unchecked against measurements", "r²SCAN+rVV10": -1.61, "rev-vdW-DF2": -1.41, "RPBE-D3": -1.31, "HSE06-D3": -1.57, "ωB97M-V": -1.56}, {"member": "iPrOH", "note": "0.8 per nm²; O bonded to the surface's Hf at 2.19 Å, hydrogen-bonded, with 1 Hf–F bond of the slab opened, reaching below the outermost atoms; counted from a metastable form of the clean slab; its class is unchecked against measurements", "r²SCAN+rVV10": -1.66, "rev-vdW-DF2": -1.45, "RPBE-D3": -1.36, "HSE06-D3": -1.63, "ωB97M-V": -1.61}], "agreement": {"margin": 0.05, "all methods": {"on_each_member's_sign": {"agree": 4, "disagree": 0}, "on_each_pair's_order": {"agree": 5, "disagree": 0, "too_close_to_tell": 1}}, "rev-vdW-DF2 against r²SCAN+rVV10": {"on_each_member's_sign": {"agree": 4, "disagree": 0}, "on_each_pair's_order": {"agree": 5, "disagree": 0, "too_close_to_tell": 1}, "mean_difference": 0.193, "mean_absolute_difference_as_percent_of_the_mean_size": 12.5, "mean_absolute_difference_in_changes_between_members_as_percent_of_their_mean_size": 13.1}, "RPBE-D3 against r²SCAN+rVV10": {"on_each_member's_sign": {"agree": 4, "disagree": 0}, "on_each_pair's_order": {"agree": 5, "disagree": 0, "too_close_to_tell": 1}, "mean_difference": 0.297, "mean_absolute_difference_as_percent_of_the_mean_size": 19.3, "mean_absolute_difference_in_changes_between_members_as_percent_of_their_mean_size": 9.1}, "HSE06-D3 against r²SCAN+rVV10": {"on_each_member's_sign": {"agree": 4, "disagree": 0}, "on_each_pair's_order": {"agree": 5, "disagree": 0, "too_close_to_tell": 1}, "mean_difference": 0.0425, "mean_absolute_difference_as_percent_of_the_mean_size": 2.8, "mean_absolute_difference_in_changes_between_members_as_percent_of_their_mean_size": 9.1}, "ωB97M-V against r²SCAN+rVV10": {"on_each_member's_sign": {"agree": 4, "disagree": 0}, "on_each_pair's_order": {"agree": 5, "disagree": 0, "too_close_to_tell": 1}, "mean_difference": 0.0575, "mean_absolute_difference_as_percent_of_the_mean_size": 3.7, "mean_absolute_difference_in_changes_between_members_as_percent_of_their_mean_size": 7.1}}}]}